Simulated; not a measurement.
{"title": "Diffusion of Be through ZrB₂, as an interstitial", "series": ["Be in conducting borides, oxides and phosphides, between the sites", "Guests in ZrB₂, between the sites"], "method": "Plane-wave PAW DFT in our DFT code, in a neutral periodic cell of the ideal crystal, of fixed size, at 0 K, with no zero-point energy or spin–orbit coupling. The learned potential PET-OMat-S 1.0 proposed starting structures, and gives none of the values. r²SCAN relaxed them with quicker settings: a 2×2×2 k-mesh, a smearing of 0.2 eV, coarser grids, larger cores for a host's late metals, and plane waves that fade out around 390 eV. r²SCAN's energies are single points at those structures, on a 5×5×5 mesh (interpolated from a coarser one) with that cutoff at 390 eV and a search for lower electronic and magnetic states, and are extrapolated from a smearing of 0.1 eV to none. PBEsol, RPBE and optB86b-vdW gave single points on the coarse mesh, with spin only where r²SCAN has moments and with those structures stretched to each one's own lattice, and take r²SCAN's correction for the mesh.", "search": "The potential found 15 forms and tried 88 paths between them. r²SCAN then made 27 relaxations, screened the saddles that could matter by single points, and made 16 climbing-image elastic bands, from bent starts. No saddle's vibrations were calculated. The search lets the guest push out a host atom that stays near, but adds no other defect to the ideal crystal. This is diffusion through the perfect lattice, while in a real film grain boundaries are often much faster.", "definitions": "The migration barrier is the highest saddle of the lowest path found on which the guest can travel without end, over the defect's lowest form. The highest saddle over the guest's own element is the solution energy plus the barrier. The guest comes from hexagonal close-packed Be. A relaxation volume is by how much the defect would swell the crystal at a fixed shape (which the bulk modulus also assumes), and directions are on the conventional cell's three axes.", "known_errors": "Interstitials' barriers in compounds haven't been checked against measurements. In tests, a final mesh 1.6 times as dense moved 9 barriers by 0.01 eV on average (0.4% of their size, and 0.03 eV at most), and 21 vacancies' formation energies by 0.03 eV on average (1.4% of their size, and 0.13 eV at most). Cells of twice the size moved 14 barriers by 0.09 eV on average (3.0% of their size, and 0.39 eV at most), and 12 vacancies' formation energies by 0.07 eV on average (2.3% of their size, and 0.29 eV at most). VASP in our DFT code's place moved 7 barriers by 0.01 eV on average (0.3% of their size, and 0.02 eV at most), and 4 vacancies' formation energies by 0.01 eV on average (0.3% of their size, and 0.02 eV at most). The search can miss a lower path or form. Of 53 routes that a test searched again, twice as hard and with other potentials, 4 ended with a saddle or a resting form over 0.1 eV lower, and 2 with one that much higher, by up to 23% of the barrier. ", "host": {"name": "ZrB₂", "structure": "AlB₂ type", "space_group": "P6/mmm (191)", "r²SCAN lattice constants, Å": [3.168, 3.168, 3.551], "r²SCAN bulk modulus, GPa": 243, "supercell": "192 sites, at least 12.67 Å from their images", "formation energy, eV per atom": {"r²SCAN": -1.07, "PBEsol": -1.08, "RPBE": -1.0, "optB86b-vdW": -1.05}, "r²SCAN mean Bader charges, e": {"Zr": 1.65, "B": -0.83}, "r²SCAN chemical potentials, in eV from the pure elements'": {"Zr-rich": {"Zr": 0.0, "B": -1.6}, "B-rich": {"Zr": -3.2, "B": 0.0}}}, "values": {"migration barrier, eV": {"r²SCAN": 1.52, "PBEsol": 1.2, "RPBE": 1.46, "optB86b-vdW": 1.34}, "solution energy, eV": {"r²SCAN": 5.78, "PBEsol": 5.84, "RPBE": 5.55, "optB86b-vdW": 5.67}, "highest saddle over the guest's own element, eV": {"r²SCAN": 7.3, "PBEsol": 7.04, "RPBE": 7.01, "optB86b-vdW": 7.02}, "directions": "That barrier is for travel within the (0 0 1) plane or any equivalent.", "migration barrier in all three dimensions, eV": {"r²SCAN": 1.76, "PBEsol": 1.67, "RPBE": 1.67, "optB86b-vdW": 1.67}, "with the guest never resting on a host atom's site": {"lowest such form over the lowest of all, eV": {"r²SCAN": 0.11, "PBEsol": 0.0, "RPBE": 0.16, "optB86b-vdW": 0.1}, "migration barrier from that form, eV": {"r²SCAN": 1.41, "PBEsol": 1.2, "RPBE": 1.3, "optB86b-vdW": 1.24}}, "agreement": "r²SCAN, PBEsol, RPBE and optB86b-vdW put the migration barrier from 1.20 to 1.52 eV, a spread of 21% of r²SCAN's value."}, "rates": {"about": "Each is log₁₀ of a rate in s⁻¹, as ν exp(−E/kT) with that functional's energy. ν is 9 THz, the frequency in a sine-shaped well of the limiting hop's r²SCAN height, length and mass. That leaves out the entropy and the number of equivalent hops, which can add two or more decades, and an error of 0.1 eV is 0.75 decades at 400 °C.", "one interstitial's passages over the highest saddle": {"100 °C": {"r²SCAN": -7.6, "PBEsol": -3.2, "RPBE": -6.8, "optB86b-vdW": -5.2}, "400 °C": {"r²SCAN": 1.6, "PBEsol": 4.0, "RPBE": 2.0, "optB86b-vdW": 2.9}, "800 °C": {"r²SCAN": 5.8, "PBEsol": 7.3, "RPBE": 6.1, "optB86b-vdW": 6.6}}}, "the lowest form, in r²SCAN": {"form": "The guest is on a site of B, 0.08 Å from its centre. Empty or shared site: B (1.7 Å from the guest). An atom of B (2.0 Å from the guest) lies off the sites, 1.42 Å from an atom of B. An atom of B (2.0 Å from the guest) lies off the sites, 1.42 Å from an atom of B.", "guest's nearest atoms' distances, Å": {"B": [1.95, 1.95, 1.96, 1.96]}, "guest's moment, μB": 0.0, "relaxation volume, Å³": 16.3, "atoms around the guest (x y z from it, Å)": "B -0.04 1.95 0.00; B -1.71 -0.94 0.00; B 1.94 -0.30 0.00; B 1.23 -1.53 0.00; Zr -1.65 0.95 1.78; Zr -1.65 0.95 -1.78; Zr 1.55 1.05 -1.83; Zr 1.55 1.05 1.83; Zr -0.13 -1.87 1.83; Zr -0.13 -1.87 -1.83; B 1.54 2.84 0.00; B -1.69 -2.75 0.00; B -3.24 0.02 0.00; B -1.64 2.79 0.00; B 1.41 -3.06 0.00; B 3.35 0.31 0.00"}, "the highest saddle, in r²SCAN": {"on a hop in which": "the guest moves 1.58 Å", "guest's nearest atoms' distances, Å": {"B": [1.78, 1.92, 2.2], "Zr": [2.03, 2.03, 2.2]}, "guest's Bader charge, e": 1.23, "guest's Bader volume, Å³": 2.6, "guest's moment, μB": 0.0, "relaxation volume, Å³": 9.7, "atoms around the guest (x y z from it, Å)": "B -0.23 0.13 -1.75; B -0.21 0.12 1.90; Zr 1.60 1.23 0.19; Zr -0.27 -2.01 0.19; B 1.34 -0.77 -1.56; Zr -1.90 1.10 0.17; B 1.38 -0.79 1.93; B -0.20 1.97 -1.61; B -1.80 -0.81 -1.61; B -0.20 1.98 1.95; B -1.81 -0.82 1.95; B 2.96 0.13 -1.61; B 1.37 -2.64 -1.61; Zr 2.96 -1.71 0.17"}, "path": {"about": "Energies here are r²SCAN's with the quicker settings, over form A, which is the lowest with the final ones. These hops can be repeated without end, and each round advances the guest by 1.58 Å along [1 0 0] on average.", "forms": {"A": {"energy, eV": 0.0, "form": "The guest is on a site of B, 0.08 Å from its centre. Empty or shared site: B (1.7 Å from the guest). An atom of B (2.0 Å from the guest) lies off the sites, 1.42 Å from an atom of B. An atom of B (2.0 Å from the guest) lies off the sites, 1.42 Å from an atom of B."}, "B": {"energy, eV": 1.17, "form": "The guest lies off the sites, 1.58 Å from the nearest."}}, "hops": [{"from": "B", "to": "B", "in which": "the guest moves 1.58 Å", "top, eV": 1.55}]}, "run_times": ["r²SCAN relaxation of the perfect supercell, in our DFT code (192 atoms): 78 s on 16 vCPUs (AMD EPYC).", "r²SCAN single points at the full cutoff, on the fine mesh with a search for lower electronic states, and on the coarse mesh, in our DFT code (192 atoms): 706 s on 16 vCPUs (Intel Xeon).", "single points in PBEsol, RPBE, optB86b-vdW, in our DFT code (192 atoms): 275 s on 8 vCPUs (AMD EPYC).", "relaxations of a reference crystal or molecule in each functional, in our DFT code, 8 runs (2 to 36 atoms): 5 to 49 s each on 8 vCPUs (AMD EPYC).", "a search for forms and paths with the learned potential PET-OMat-S 1.0, which only proposes structures (193 atoms): 2,200 s on 8 vCPUs (AMD EPYC).", "a stretch of the search for the lowest path, which is many r²SCAN relaxations and elastic bands, in our DFT code (193 atoms): 573 s on one H100.", "r²SCAN single points at the full cutoff, on the fine mesh with a search for lower electronic states, and on the coarse mesh, in our DFT code, 4 runs (193 atoms): 32 to 38 s each on one H100.", "single points in PBEsol, RPBE, optB86b-vdW, in our DFT code (193 atoms): 31 s on one H100."]}